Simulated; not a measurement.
{"property": "energy of slip along a plane", "host": "IrAl", "host_structure": "B2", "slip": "slip by 1/2[1 -1 1] on (1 1 0)", "condition": "−3% of normal strain", "series": ["The slip by 1/2[1 -1 1] on (1 1 0) in B2 IrAl, by normal strain"], "definition": "It's the generalised stacking-fault energy: the excess over the perfect crystal, for each unit of area, as the crystal above a plane slips on that below. Its highest value is the unstable fault energy, and isn't a dislocation's Peierls barrier. On the straight path the atoms and the cell relax only along the normal. No atom relaxes along the vector, and the plane keeps its smallest cell, so a lower route may exist. The strain lies along the normal, with the plane's lattice held. Every functional's energy is at r²SCAN's constant normal stress, and counts the work done against that, which is most of the strain's effect, so their agreement on it says little.", "method": "r²SCAN, with plane waves and PAW, in a leaning periodic cell of 22 atoms with no vacuum, and one slip plane in its 23 Å. The learned potential PET-MAD mapped 99 shifts, up to 0.9 Å to either side of the straight path, in the unstrained neutral crystal. It found no route over 4% lower, and r²SCAN's top fell by under 2% when it was shaken and freed sideways. The plane waves faded out smoothly about a cutoff of 570 eV, with Gaussian smearing of 0.2 eV, and energies are taken to zero width. It was relaxed on 11×8×1 (generalised) k-points, and its energy is on 19×13×2 (generalised). The DFT code's search for lower electronic states ran on each final structure, and included magnetic ones. PBEsol, RPBE and LDA repeated the highest points and the end as single points on r²SCAN's structures, at 330, 330 and 330 eV. The structures were scaled by 0.999 for PBEsol, 1.013 for RPBE and 0.992 for LDA, which brings the pure host to that functional's own volume. There is no spin–orbit coupling, and no vibration or temperature. Neighbours are listed out to 3.16 Å, or to 1.22 times the nearest one's distance if that is more.", "known_errors": "The energy of slip hasn't been checked against measurements. Cells half as long again moved six curves' tops by 0.3% on average. A search on a wider grid, with about four times the points, found no lower unbroken path for any of 20 curves drawn at random. The effect of strain or of carriers hasn't been checked against measurements.", "geometry_r2SCAN": {"vector_in_the_printed_cells_ang": [-1.497, -2.117, 0.0], "its_length_ang": 2.593, "gap_between_the_atomic_planes_ang": 2.053}, "straight_path": {"highest_energy_mJ_per_m2": {"r2SCAN": 1886, "PBEsol": 1805, "RPBE": 1696, "LDA": 1847}, "agreement": "The methods agree on the sign. They span 190, or 11% of their mean size.", "its_share_of_the_vector": 1.0, "remark": "The energy rises to the end, so no barrier holds the fault there.", "steepest_slope_r2SCAN_GPa": 15.95, "curve_r2SCAN": {"share_of_the_vector": [0.1, 0.2, 0.3, 0.4, 0.5, 0.6, 0.7, 0.8, 0.9, 1.0], "energy_mJ_per_m2": [220, 625, 971, 1246, 1421, 1527, 1629, 1747, 1849, 1886], "restoring_stress_GPa": [14.75, 15.09, 12.27, 8.88, 5.21, 3.67, 4.12, 4.35, 2.91, 0.0], "expansion_along_the_normal_ang": [0.03, 0.11, 0.18, 0.23, 0.26, 0.27, 0.28, 0.28, 0.29, 0.3], "shortest_distance_across_the_plane_ang": ["Al–Ir 2.49", "Al–Ir 2.50", "Ir–Al 2.53", "Al–Ir 2.58", "Al–Al 2.56", "Al–Al 2.55", "Al–Al 2.55", "Al–Al 2.59", "Al–Al 2.64", "Al–Al 2.72"]}, "at_the_highest_point_r2SCAN": {"on_the_coarser_mesh_mJ_per_m2": 1921, "nearest_inequivalent_atoms": [{"element": "Ir", "height_ang": -1.26, "neighbours_ang": "2 Al at 2.484, 4 Al at 2.594, 2 Ir at 2.856, 2 Ir at 2.940, 2 Ir at 2.994", "bader_charge_e": -2.25}, {"element": "Al", "height_ang": -1.18, "neighbours_ang": "6 Ir at 2.595, 2 Al at 2.719, 2 Al at 2.956, 2 Al at 2.994, 2 Ir at 3.163", "bader_charge_e": 2.06}, {"element": "Al", "height_ang": 1.09, "neighbours_ang": "6 Ir at 2.595, 2 Al at 2.719, 2 Al at 2.956, 2 Al at 2.994, 2 Ir at 3.163", "bader_charge_e": 2.06}, {"element": "Ir", "height_ang": 1.18, "neighbours_ang": "2 Al at 2.484, 4 Al at 2.594, 2 Ir at 2.856, 2 Ir at 2.940, 2 Ir at 2.994", "bader_charge_e": -2.25}, {"element": "Al", "height_ang": 3.16, "neighbours_ang": "2 Ir at 2.484, 2 Ir at 2.573, 4 Ir at 2.593, 2 Al at 2.956, 2 Al at 2.963, 2 Al at 2.994", "bader_charge_e": 2.35}, {"element": "Ir", "height_ang": 3.21, "neighbours_ang": "2 Al at 2.511, 6 Al at 2.594, 4 Ir at 2.938, 2 Ir at 2.994", "bader_charge_e": -2.24}], "cell_ang": [[2.994, 0.0, 0.0], [0.0, 4.234, 0.0], [-1.497, 0.0, 22.885]], "atoms_ang": ["Ir 0.000 2.117 0.863", "Al 1.497 0.000 0.867", "Ir 0.000 0.000 2.912", "Al 1.497 2.117 2.926", "Ir 0.000 2.117 4.962", "Al 1.497 0.000 4.982", "Ir 0.000 0.000 6.998", "Al 1.497 2.117 7.055", "Ir 0.000 2.117 9.037", "Al 1.497 0.000 9.119", "Ir 1.497 2.117 11.469", "Al 0.000 0.000 11.388", "Ir 1.497 0.000 13.509", "Al 0.000 2.117 13.451", "Ir 1.497 2.117 15.544", "Al 0.000 0.000 15.525", "Ir 1.497 0.000 17.594", "Al 0.000 2.117 17.580", "Ir 1.497 2.117 19.643", "Al 0.000 0.000 19.640", "Ir 1.497 0.000 21.696", "Al 0.000 2.117 21.696"]}}, "energy_at_the_straight_path's_end_mJ_per_m2": {"r2SCAN": 1886, "PBEsol": 1805, "RPBE": 1696, "LDA": 1847}, "perfect_crystal_r2SCAN": {"space_group": "Pm-3m (221)", "unstrained_cell_to_which_the_indices_refer": {"a_ang": 2.994, "b_ang": 2.994, "c_ang": 2.994, "alpha": 90.0, "beta": 90.0, "gamma": 90.0}, "bulk_modulus_at_fixed_shape_and_sites_GPa": 250, "stress_xx_yy_zz_GPa_tension_positive": [-6.8, -4.4, -14.0], "atoms": [{"element": "Ir", "neighbours_ang": "4 Al at 2.541, 4 Al at 2.593, 4 Ir at 2.949, 2 Ir at 2.994", "bader_charge_e": -2.35}, {"element": "Al", "neighbours_ang": "4 Ir at 2.541, 4 Ir at 2.593, 4 Al at 2.949, 2 Al at 2.994", "bader_charge_e": 2.35}]}, "run_times": ["r²SCAN relaxation of the perfect crystal, in the DFT code (2 atoms): 17 s on 8 vCPUs (AMD EPYC).", "a search of paths of slip on the learned potential PET-MAD (12 atoms): 20 s on 16 vCPUs (Intel Xeon).", "r²SCAN single points of the perfect crystal, in the DFT code (22 atoms): 517 s on 8 vCPUs (Intel Xeon).", "r²SCAN relaxations and single points along a slip, in the DFT code, 2 runs (22 atoms): 295 to 5,082 s each on 16 vCPUs (AMD EPYC, Intel Xeon).", "PBEsol search for the perfect crystal's volume, in the DFT code (2 atoms): 5 s on 8 vCPUs (AMD EPYC).", "PBEsol single points on r²SCAN's structures, in the DFT code (22 atoms): 187 s on 16 vCPUs (Intel Xeon).", "RPBE search for the perfect crystal's volume, in the DFT code (2 atoms): 6 s on 8 vCPUs (AMD EPYC).", "RPBE single points on r²SCAN's structures, in the DFT code (22 atoms): 188 s on 16 vCPUs (AMD EPYC 9755).", "LDA search for the perfect crystal's volume, in the DFT code (2 atoms): 5 s on 8 vCPUs (AMD EPYC).", "LDA single points on r²SCAN's structures, in the DFT code (22 atoms): 189 s on 16 vCPUs (AMD EPYC 9755)."]}